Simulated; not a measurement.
{"series": "The size of Fe on a site of B in crystals with a gap, at the charge -1", "what_changes": "the host", "about": "These values are gathered from the members' own records, and the series may have further members that aren't given here. A pair of members is compared in the methods that have both. The methods disagree on it if two put it in opposite orders, each by more than any stated margin, and it's otherwise too close to tell if one is within that margin. Signs are counted likewise. A percentage is null where the mean size is within the margin. Agreement between methods doesn't show that they're right.", "quantities": [{"quantity": "the relaxation volume with the Fermi level tied to the valence band's edge, in Å³", "methods_and_checks": ["Plane-wave PAW DFT, from supercells' stresses, with each method on its own lattice. Against measurements, and as a share of their mean size, HSE06 missed the volumes of 12 dopants in Si, Ge, GaAs and diamond by 20% on average, the pressure shifts of 16 levels in Si, Ge, GaAs and InP by 19%, and the traceless dipoles of 6 defects in Si and diamond by 26%, with every clear sign right. Most of those levels' shifts are largely the band's own. No other host was checked, and so no oxide or nitride."], "members": [{"member": "zinc-blende BAs", "HSE06": 15.3, "DD-r²SCAN": 14.9, "r²SCAN": 14.2}, {"member": "zinc-blende BN", "HSE06": 10.7, "DD-r²SCAN": 10.9, "r²SCAN": 10.6}], "agreement": {"margin": 0.7, "all methods": {"on_each_member's_sign": {"agree": 2, "disagree": 0}, "on_each_pair's_order": {"agree": 1, "disagree": 0}}, "DD-r²SCAN against HSE06": {"on_each_member's_sign": {"agree": 2, "disagree": 0}, "on_each_pair's_order": {"agree": 1, "disagree": 0}, "mean_difference": -0.1, "mean_absolute_difference_as_percent_of_the_mean_size": 2.3, "mean_absolute_difference_in_changes_between_members_as_percent_of_their_mean_size": 13.0}, "r²SCAN against HSE06": {"on_each_member's_sign": {"agree": 2, "disagree": 0}, "on_each_pair's_order": {"agree": 1, "disagree": 0}, "mean_difference": -0.6, "mean_absolute_difference_as_percent_of_the_mean_size": 4.6, "mean_absolute_difference_in_changes_between_members_as_percent_of_their_mean_size": 21.7}}}]}